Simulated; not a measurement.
{"formula": "Cm2MoN4", "space_group": "Fddd", "property": "altermagnetism and spin splitting", "method": {"name": "r²SCAN", "program": "dft", "known_error": "Its classing of a given order agreed with a second analysis for all 137 antiferromagnets in our tests, so it is as sure as the calculated order and structure."}, "notes": ["The values leave out spin–orbit coupling.", "The remaining notes are on the crystal's structure and ground state.", "Nearly all the compounds of Cm from which the hull is built are copies of like elements' compounds, so a missing competing phase is likelier than usual.", "The gap in r²SCAN is typically 20 to 30% too narrow, by our tests.", "With spin–orbit coupling a gap in r²SCAN is usually too narrow, so it needn't be nearer the real one than the gap without.", "r²SCAN can choose the wrong magnetic order, or give one to a crystal that really has none."], "structure": {"origin_choice": 2, "cell": {"a": 6.59, "b": 10.435, "c": 12.7}, "sites": [["Cm", "16f", 0.125, 0.4345, 0.125], ["Mo", "8a", 0.125, 0.125, 0.125], ["N", "32h", 0.0355, 0.2592, 0.4487]], "relaxed_in": "r²SCAN", "starting_structure": "a guess, made by putting other elements into another crystal's structure, with its cell estimated from like compounds, by learned potentials and a fit to DFT's volumes"}, "values": {"is_altermagnet": false, "largest_spin_moment_within_a_sphere_μB": 6.37, "best_other_order_less_best_altermagnet_meV_per_magnetic_atom": -5.1}, "ground_state": {"method": "r²SCAN", "program": "dft", "energy_above_hull_meV_per_atom": 0, "magnetic_order": "antiferromagnetic"}, "notes_on_the_results": {"notes": ["In the calculated order, spins are opposed in all of the Cm–Cm pairs at 3.52 Å and in all at 3.83 Å. The real crystal's pattern can be another.", "It isn't an altermagnet, since an inversion takes one spin's atoms to the other's, which makes the two spins' bands the same at every k-point. Of the orders that were searched, the best altermagnet lies 5.1 meV per Cm higher. That compares the best order of each sort on the structure and k-points of the search's rougher runs, and so leaves out what each gains by relaxing."]}}